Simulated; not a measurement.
{"series": "Adsorption of compounds of Zr on α-cristobalite SiO₂(101) with 4.9 F per nm²", "what_changes": "the ligands", "about": "These values are gathered from the members' own records, and the series may have further members that aren't given here. A pair of members is compared in the methods that have both. The methods disagree on it if two put it in opposite orders, each by more than any stated margin, and it's otherwise too close to tell if one is within that margin. Signs are counted likewise. A percentage is null where the mean size is within the margin. Agreement between methods doesn't show that they're right.", "quantities": [{"quantity": "adsorption energy, in eV", "methods_and_checks": ["Plane-wave PAW DFT, with one adsorbate in a periodic slab's cell. A learned potential proposed the poses, r²SCAN+rVV10 relaxed the best, and the other functionals took its lowest structure, which they relaxed again on metals and left as it was elsewhere, so another form may be lower in them. Each value is for the lowest structure found in which the adsorbate stays whole, counted from the clean slab and the free adsorbate, and is negative for binding. A member that reacted in every start, or in effect in its lowest structure, is missing. Reactions weren't searched for and no barrier was calculated, so a member with no remark on a lower product may be only metastable too. Members can also differ in their cell, as each one's coverage shows, and unlike surfaces in their slab's thickness and in how fully they're ended."], "members": [{"member": "ZrCl4", "note": "0.6 per nm²; Zr bonded to the surface's F at 2.58 Å; its class is unchecked against measurements", "r²SCAN+rVV10": -0.48, "rev-vdW-DF2": -0.34, "RPBE-D3": -0.32, "HSE06-D3": -0.53, "ωB97M-V": -0.49}, {"member": "Zr(NMe2)4", "note": "0.6 per nm²; Zr bonded to the surface's F at 2.28 Å; the search also met a lower product of a reaction, at -1.33 eV in r²SCAN+rVV10; its class is unchecked against measurements", "r²SCAN+rVV10": -0.94, "rev-vdW-DF2": -0.65, "RPBE-D3": -0.51, "HSE06-D3": -0.83, "ωB97M-V": -1.0}, {"member": "ZrCp(NMe2)3", "note": "0.6 per nm²; no bond to the surface; the search also met a lower product of a reaction, at -1.40 eV in r²SCAN+rVV10; its class is unchecked against measurements", "r²SCAN+rVV10": -0.65, "rev-vdW-DF2": -0.52, "RPBE-D3": -0.58, "HSE06-D3": -0.68, "ωB97M-V": -0.69}, {"member": "Zr(NEtMe)4", "note": "0.6 per nm²; Zr bonded to the surface's F at 2.29 Å; its class is unchecked against measurements", "r²SCAN+rVV10": -0.99, "rev-vdW-DF2": -0.7, "RPBE-D3": -0.57, "HSE06-D3": -0.9, "ωB97M-V": -1.1}], "agreement": {"margin": 0.05, "all methods": {"on_each_member's_sign": {"agree": 4, "disagree": 0}, "on_each_pair's_order": {"agree": 3, "disagree": 1, "too_close_to_tell": 2}}, "rev-vdW-DF2 against r²SCAN+rVV10": {"on_each_member's_sign": {"agree": 4, "disagree": 0}, "on_each_pair's_order": {"agree": 5, "disagree": 0, "too_close_to_tell": 1}, "mean_difference": 0.212, "mean_absolute_difference_as_percent_of_the_mean_size": 27.8, "mean_absolute_difference_in_changes_between_members_as_percent_of_their_mean_size": 34.6}, "RPBE-D3 against r²SCAN+rVV10": {"on_each_member's_sign": {"agree": 4, "disagree": 0}, "on_each_pair's_order": {"agree": 3, "disagree": 1, "too_close_to_tell": 2}, "mean_difference": 0.27, "mean_absolute_difference_as_percent_of_the_mean_size": 35.3, "mean_absolute_difference_in_changes_between_members_as_percent_of_their_mean_size": 73.6}, "HSE06-D3 against r²SCAN+rVV10": {"on_each_member's_sign": {"agree": 4, "disagree": 0}, "on_each_pair's_order": {"agree": 5, "disagree": 0, "too_close_to_tell": 1}, "mean_difference": 0.03, "mean_absolute_difference_as_percent_of_the_mean_size": 9.2, "mean_absolute_difference_in_changes_between_members_as_percent_of_their_mean_size": 33.0}, "ωB97M-V against r²SCAN+rVV10": {"on_each_member's_sign": {"agree": 4, "disagree": 0}, "on_each_pair's_order": {"agree": 5, "disagree": 0, "too_close_to_tell": 1}, "mean_difference": -0.055, "mean_absolute_difference_as_percent_of_the_mean_size": 7.2, "mean_absolute_difference_in_changes_between_members_as_percent_of_their_mean_size": 17.6}}}]}